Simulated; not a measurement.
{"formula": "Ba8Sc", "space_group": "I4/mmm", "property": "Bader charges", "method": {"name": "r²SCAN, with Bader's analysis of the density", "program": "our DFT code", "known_error": "In our tests on over 100 crystals, our DFT code's and VASP's mean charges of an element differed by 0.01 e in the median, and by about 0.3 e at most, in perchlorates, where our DFT code's match a calculation with all the electrons."}, "notes": ["Sites are numbered by element in the order of the structure's list, and are given only where an element's atoms differ by 0.05 e or more.", "A Bader charge is not an oxidation state: in a salt it's usually smaller, and in an alloy it also counts how the atoms share the space.", "Our own script averages the atoms' charges, and gives any maximum of the density on a bond between two like atoms of a non-metal or metalloid to those atoms.", "The remaining notes are on the crystal's structure and ground state.", "A non-collinear magnetic order, of which none was calculated, may be lower.", "r²SCAN can give a metal moments that are too large, or that the real one lacks, and can choose the wrong order."], "caution": "Some of these results are doubtful; see the notes after them.", "values": {"mean_charges_e": null}, "structure": {"cell": {"a": 14.971, "c": 4.782}, "sites": [["Ba", "8h", 0.3468, 0.3468, 0], ["Ba", "8i", 0.3295, 0, 0], ["Sc", "2a", 0, 0, 0]], "relaxed_in": "r²SCAN", "starting_structure": "a guess, made by putting other elements into a known structure and scaling its cell"}, "ground_state": {"method": "r²SCAN", "program": "our DFT code", "energy_above_hull_meV_per_atom": 125, "magnetic_order": "antiferromagnetic", "kind_of_order_is_decided_in_this_method": false}, "notes_on_the_results": {"notes": ["A run for this analysis departs from the ground state's: a moment differs by 0.21 μB. So one of the two isn't converged, or they are in different states. For that reason its figures, which follow, don't count as the crystal's values.", "Bader charges, in e, as each element's mean: Ba +0.21 and Sc −1.67.", "Where an element's atoms differ, their charges by site are: Ba1 +0.42 and Ba2 +0.00.", "The atoms' regions have mean volumes, in Å³, of: Ba 57.4 and Sc 77.0.", "The remaining notes are on the crystal's structure and ground state.", "The crystal's relaxation moved far from the starting structure.", "Started from a learned potential's guess instead, DFT relaxes the crystal into another form, with space group C2/m and 59.85 Å³ per atom, which is 35 meV per atom lower, and which the energy above the hull doesn't count."]}, "run_times": {"this_property": ["Our DFT code, r²SCAN single point with Bader charges (18 atoms, 108 k-points, spin-polarised): 15 min on 16 vCPUs (AMD EPYC)."]}}